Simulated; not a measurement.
{"property": "nucleation of a metal on a surface: a small cluster, flat against heaped", "metal": "Ir", "atoms": 2, "substrate": "monolayer MoTe₂", "series": ["Ir clusters on monolayer MoTe₂, by the number of atoms", "Clusters of 2 atoms on monolayer MoTe₂, by the metal", "Clusters of 2 Ir atoms, by the substrate"], "slab": "It's one free-standing layer. Its cell has 48 atoms.", "method": "Plane-wave PAW DFT, with a dipole correction, a 2×2 k-mesh and 0.03 eV of Gaussian smearing, from which the energies are extrapolated to none. r²SCAN+rVV10 (cutoff 570 eV) chose the structures. PBEsol (420 eV) and rev-vdW-DF2 (420 eV) relaxed those again wherever they give a value, with no wider search. Each of these has its own lattice constant. HSE06+D3(BJ) (420 eV) gives single points on r²SCAN+rVV10's structures. In the DFT code each final energy had a search for lower electronic states with collinear spins, which doesn't try every magnetic order. There is no spin–orbit, zero-point or thermal term, and no vibrations were calculated. The free atom is in each method's lowest state, which needn't be the real atom's.", "search": "The learned potentials PET-MAD-S v1.6.0 and PET-OMat-S v1.0.0 (with D3) and a third one relaxed 350 random, grown and altered starts, and any that split or came within 4.3 Å of its periodic image was dropped. r²SCAN+rVV10 at 450 eV on a 1×1 k-mesh shifted off Γ began to relax 15 of their low structures, and went on with 6, of which 5 had the full settings. A potential also chose some of the relaxations' steps, but every structure here ends on DFT's own forces (at most 0.06 eV/Å, or 0.08 in the other relaxed methods).", "definitions": "A cluster is heaped if an atom sits on top of others, or stands over 1.2 Å above one and clearly further from the slab, so an upright one counts. Any other is called flat, and can be tilted, puckered or even three-dimensional. Either may be a saddle. One under which a bond of the slab has parted counts apart, as reacted. Reactions, alloying and defects weren't searched for. But for their difference, the energies are of the lower of flat and heaped, and a positive binding is a gain.", "known_errors": "This method missed our own marks against measurements. In r²SCAN+rVV10, dimers' binding on metals had a median error of 47% (0.09 eV; always guessing the measured median gives 34%), too strong in 6 of 14, with the right sign in 10 of 11 changes over 0.1 eV. Lone atoms' binding, nearly all on metals, had a median error of 26% (0.53 eV; always guessing the measured median gives 15%), too strong in 21 of 26, with the right sign in 48 of 62 changes over 0.1 eV. Whether the flat cluster of six is the lower gave the observed wetting in 50 of 59 pairs, and wrongly said 'wets' in 9 and 'does not wet' in 0, while guessing that metals alone are wetted gets 50. No nitride, silica or passivated face was among these. A search of twice the effort from another seed, on 25 random pairs of this sort, ended over 0.1 eV lower for 8 of 129 structures and as much higher for 1 (by at most 1.2 eV, or 11% of that one's binding against free atoms). It found 6 forms that the first hadn't, and missed 3. With a denser mesh (and a metal one layer thicker) or a wider sheet, the binding per atom of 12 clusters of four against free atoms moved by at most 0.09 eV (2%). Heaped less flat moved by at most 0.11 eV (10% of its mean size), but for one case whose new search missed the lowest heap, by 2.0 eV.", "doubts": ["Some of these results are doubtful; see the notes after them."], "energies_eV": {"heaped less flat, for the whole cluster (positive if flat is lower)": {"r²SCAN+rVV10": 0.14, "PBEsol": 0.68, "rev-vdW-DF2": 0.37, "HSE06+D3(BJ)": 0.3}, "binding per atom, against lone adatoms": {"r²SCAN+rVV10": 0.2, "PBEsol": 0.25, "rev-vdW-DF2": 0.27, "HSE06+D3(BJ)": 0.12}, "binding of the last atom, against a lone adatom": {"r²SCAN+rVV10": 0.39, "PBEsol": 0.5, "rev-vdW-DF2": 0.55, "HSE06+D3(BJ)": 0.25}, "energy per atom over the bulk metal": {"r²SCAN+rVV10": 3.95, "PBEsol": 3.87, "rev-vdW-DF2": 3.78}, "binding per atom, against free atoms": {"r²SCAN+rVV10": 3.63, "PBEsol": 4.51, "rev-vdW-DF2": 3.93, "HSE06+D3(BJ)": 3.54}}, "agreement_on_the_sign": {"heaped less flat, for the whole cluster (positive if flat is lower)": "all 4 methods agree", "binding per atom, against lone adatoms": "all 4 methods agree"}, "reacted_over_the_lowest_intact_in_r²SCAN+rVV10_eV": -2.17, "structures_in_r²SCAN+rVV10": {"surface_cell_ang": [[14.16, 0.0], [7.08, 12.26]], "flat": {"shape": "a line", "raised_atoms": 0, "distances_between_neighbours_ang": [2.5], "each_atom's_nearest_in_the_slab_ang": ["Te 2.52, Te 2.57", "Te 2.48, Te 2.49, Te 2.57"], "heights_over_the_clean_slab's_highest_atom_but_H_ang": [1.79, 1.19], "largest_move_of_a_slab_atom_but_H_ang": 0.26, "bader_charge_e": -0.73, "atoms'_Hirshfeld_moments_muB": [0.0, -0.1], "moment_of_the_cell_muB": 0.0, "highest_filled_and_lowest_empty_level_on_the_mesh_from_the_vacuum_eV": [-4.71, -4.27], "binding_within_the_cluster_lifted_off_and_frozen_eV": 3.52, "binding_of_that_frozen_cluster_to_the_slab_eV": 3.75, "distance_to_its_periodic_image_ang": 11.8, "atoms_from_its_middle_ang": ["Ir -0.46 1.12 0.30", "Ir 0.46 -1.12 -0.30"], "nearest_slab_atoms_ang": ["Te -1.44 -0.21 -1.60", "Te 2.52 -0.24 -1.38", "Te 0.52 2.72 -1.46", "Te 0.54 -3.42 -1.44", "Mo 0.53 -1.31 -3.22"]}, "heaped": {"shape": "a line", "raised_atoms": 1, "distances_between_neighbours_ang": [2.31], "each_atom's_nearest_in_the_slab_ang": ["Te 4.16", "Te 2.54, Te 2.55, Te 2.55"], "heights_over_the_clean_slab's_highest_atom_but_H_ang": [3.65, 1.35], "largest_move_of_a_slab_atom_but_H_ang": 0.16, "bader_charge_e": -0.45, "atoms'_Hirshfeld_moments_muB": [2.3, 0.7], "moment_of_the_cell_muB": 4.0, "highest_filled_and_lowest_empty_level_on_the_mesh_from_the_vacuum_eV": [-4.92, -4.52], "binding_within_the_cluster_lifted_off_and_frozen_eV": 3.94, "binding_of_that_frozen_cluster_to_the_slab_eV": 3.19, "distance_to_its_periodic_image_ang": 14.2, "atoms_from_its_middle_ang": ["Ir 0.01 -0.06 1.15", "Ir -0.01 0.05 -1.15"], "nearest_slab_atoms_ang": ["Te -0.01 -2.13 -2.46", "Te 1.88 1.17 -2.45", "Te -1.90 1.16 -2.45", "Mo -0.01 0.07 -4.18"]}, "reacted": {"shape": "a line", "distances_between_neighbours_ang": [2.51], "each_atom's_nearest_in_the_slab_ang": ["Mo 2.46, Te 2.56, Te 2.57, Te 2.60", "Mo 2.46, Te 2.56, Te 2.57, Te 2.60"], "heights_over_the_clean_slab's_highest_atom_but_H_ang": [0.5, 0.5], "slab_bonds_parted": {"Mo–Te": 3}, "largest_move_of_a_slab_atom_but_H_ang": 2.24, "bader_charge_e": -0.95, "atoms'_Hirshfeld_moments_muB": [0.0, 0.0], "moment_of_the_cell_muB": 0.0, "highest_filled_and_lowest_empty_level_on_the_mesh_from_the_vacuum_eV": [-5.0, -4.34], "distance_to_its_periodic_image_ang": 11.6, "atoms_from_its_middle_ang": ["Ir 0.63 -1.09 0.00", "Ir -0.63 1.09 0.00"], "nearest_slab_atoms_ang": ["Mo 1.32 -1.57 -2.32", "Mo -0.70 1.93 -2.32", "Te 1.28 2.75 -0.42", "Te 3.02 -0.27 -0.42", "Te -1.40 -0.81 1.56", "Te -2.56 2.78 -0.41", "Te 1.13 -3.61 -0.41"]}}, "states_in_HSE06+D3(BJ)": {"flat": {"moment_of_the_cell_muB": 0.0, "highest_filled_and_lowest_empty_level_on_the_mesh_from_the_vacuum_eV": [-4.89, -3.98]}, "heaped": {"moment_of_the_cell_muB": 4.0, "highest_filled_and_lowest_empty_level_on_the_mesh_from_the_vacuum_eV": [-5.1, -4.3]}, "clean slab": {"band_edges_from_the_vacuum_on_a_3x3_mesh_through_Gamma_eV": [-5.21, -3.7]}, "D3's_part_of_heaped_less_flat_which_can_jump_with_coordination_eV": 0.28}, "lone_adatom": {"binding_against_the_free_atom_eV": {"r²SCAN+rVV10": 3.44, "PBEsol": 4.26, "rev-vdW-DF2": 3.66, "HSE06+D3(BJ)": 3.42}, "in_r²SCAN+rVV10": {"each_atom's_nearest_in_the_slab_ang": ["Te 2.48, Te 2.48, Te 2.48, Mo 2.79"], "heights_over_the_clean_slab's_highest_atom_but_H_ang": [1.1], "largest_move_of_a_slab_atom_but_H_ang": 0.27, "bader_charge_e": -0.5, "atoms'_Hirshfeld_moments_muB": [0.5], "moment_of_the_cell_muB": 1.0, "highest_filled_and_lowest_empty_level_on_the_mesh_from_the_vacuum_eV": [-4.81, -4.51]}}, "free_atom's_unpaired_electrons": {"r²SCAN+rVV10": 3.0, "PBEsol": 3.0, "rev-vdW-DF2": 3.0, "HSE06+D3(BJ)": 3.0}, "bulk_metal_cohesive_energy_eV": {"r²SCAN+rVV10": 7.58, "PBEsol": 8.38, "rev-vdW-DF2": 7.71}, "clean_slab_in_r²SCAN+rVV10": {"band_edges_from_the_vacuum_on_a_3x3_mesh_through_Gamma_eV": [-5.07, -3.9]}, "notes_on_the_results": {"doubts": ["With 2 Ir a reacted structure lies lower in r²SCAN+rVV10, so the intact ones that the energies use are only metastable."]}, "run_times": ["relaxations with a learned potential, and not DFT, 6 runs (49 to 50 atoms): 1 to 8 s each on one shared H100.", "search for a cluster's structures on the learned potential PET-MAD-S v1.6.0, 2 runs (49 to 50 atoms): 86 to 181 s each on 8 vCPUs (AMD EPYC, Intel Xeon).", "search for a cluster's structures on the learned potential PET-OMat-S v1.0.0, 2 runs (49 to 50 atoms): 64 to 197 s each on 8 vCPUs (AMD EPYC, Intel Xeon).", "r²SCAN+rVV10 points of a first look at a cluster, in the DFT code, 10 runs (49 to 50 atoms): 164 to 1,763 s each on 8 vCPUs (AMD EPYC, AMD EPYC 9755, Intel Xeon).", "r²SCAN+rVV10 points of a first look at a cluster (first steps chosen on PET-MAD-S v1.6.0, corrected to them), in the DFT code, 3 runs (50 atoms): 478 to 774 s each on 8 vCPUs (AMD EPYC 9755, Intel Xeon).", "r²SCAN+rVV10 points of a first look at a cluster (first steps chosen on PET-OMat-S v1.0.0, corrected to them), in the DFT code, 5 runs (49 to 50 atoms): 530 to 1,250 s each on 8 vCPUs (AMD EPYC, AMD EPYC 9755, Intel Xeon).", "r²SCAN+rVV10 points that relax a cluster (first steps chosen on PET-OMat-S v1.0.0, corrected to them), in the DFT code, 4 runs (49 to 50 atoms): 83 to 2,736 s each on 8 vCPUs (AMD EPYC, AMD EPYC 9755, Intel Xeon).", "r²SCAN+rVV10 points that relax a cluster, with the search for lower states (first steps chosen on PET-OMat-S v1.0.0, corrected to them), in the DFT code, 3 runs (49 to 50 atoms): 836 to 9,210 s each on 16 vCPUs (AMD EPYC, Intel Xeon).", "r²SCAN+rVV10 points that relax a cluster, in the DFT code, 2 runs (50 atoms): 138 to 416 s each on 8 vCPUs (AMD EPYC 9755).", "r²SCAN+rVV10 points that relax a cluster, with the search for lower states, in the DFT code, 3 runs (50 atoms): 1,640 to 2,090 s each on 16 vCPUs (AMD EPYC, Intel Xeon).", "PBEsol points that relax a cluster, with the search for lower states, in the DFT code (50 atoms): 215 s on 16 vCPUs (AMD EPYC).", "rev-vdW-DF2 points that relax a cluster, with the search for lower states, in the DFT code (50 atoms): 436 s on 16 vCPUs (Intel Xeon 6975P-C).", "HSE06+D3(BJ) single point of a cluster on its slab, with the search for lower states, in the DFT code, 2 runs (50 atoms): 120 to 185 s each on one H100.", "r²SCAN+rVV10 single points of a cluster lifted off its slab, with the search for lower states, in the DFT code, 2 runs (2 atoms): 211 to 872 s each on 8 vCPUs (AMD EPYC 9755).", "PBEsol points that relax a cluster, with the search for lower states (first steps chosen on PET-OMat-S v1.0.0, corrected to them), in the DFT code, 2 runs (49 to 50 atoms): 247 to 830 s each on 16 vCPUs (AMD EPYC).", "rev-vdW-DF2 points that relax a cluster, with the search for lower states (first steps chosen on PET-OMat-S v1.0.0, corrected to them), in the DFT code, 2 runs (49 to 50 atoms): 709 to 2,036 s each on 16 vCPUs (Intel Xeon).", "r²SCAN+rVV10 scan of a sheet's lattice constant in the DFT code (3 atoms): 17 s on 8 vCPUs (AMD EPYC).", "r²SCAN+rVV10 relaxation of a clean slab (48 atoms): 267 s on 16 vCPUs (AMD EPYC).", "test of whether clusters break a slab's bonds, on the learned potential PET-MAD-S v1.6.0 (52 atoms): 73 s on 4 vCPUs (Intel Xeon).", "test of whether clusters break a slab's bonds, on the learned potential PET-OMat-S v1.0.0 (52 atoms): 57 s on 4 vCPUs (Intel Xeon).", "drawing of a cluster's random starts, 14 runs (49 to 54 atoms): 1 to 2 s each on 4 vCPUs (AMD EPYC, Intel Xeon).", "PBEsol scan of a sheet's lattice constant in the DFT code (3 atoms): 17 s on 8 vCPUs (AMD EPYC).", "PBEsol relaxation of a clean slab, 2 runs (48 atoms): 13 to 83 s each on 16 vCPUs (AMD EPYC).", "rev-vdW-DF2 scan of a sheet's lattice constant in the DFT code (3 atoms): 22 s on 8 vCPUs (AMD EPYC).", "rev-vdW-DF2 relaxation of a clean slab, 2 runs (48 atoms): 18 to 296 s each on 16 vCPUs (AMD EPYC, Intel Xeon).", "HSE06+D3(BJ) single point of a cluster on its slab, with the search for lower states, in the DFT code (49 atoms): 3,606 s on 32 vCPUs (AMD EPYC 9755).", "r²SCAN+rVV10 single point of a clean slab, with the search for lower states, in the DFT code (48 atoms): 544 s on 16 vCPUs (Intel Xeon).", "r²SCAN+rVV10 states of a free atom in the DFT code (1 atoms): 242 s on 8 vCPUs (AMD EPYC).", "r²SCAN+rVV10 relaxation of a bulk metal in the DFT code (1 atoms): 12 s on 8 vCPUs (AMD EPYC).", "r²SCAN+rVV10 single point of a clean slab, for its band edges, in the DFT code (48 atoms): 7 s on one H200.", "PBEsol single point of a clean slab, with the search for lower states, in the DFT code (48 atoms): 52 s on 16 vCPUs (AMD EPYC).", "PBEsol states of a free atom in the DFT code (1 atoms): 30 s on 8 vCPUs (AMD EPYC).", "PBEsol relaxation of a bulk metal in the DFT code (1 atoms): 8 s on 8 vCPUs (AMD EPYC).", "rev-vdW-DF2 single point of a clean slab, with the search for lower states, in the DFT code (48 atoms): 66 s on 16 vCPUs (AMD EPYC).", "rev-vdW-DF2 states of a free atom in the DFT code (1 atoms): 164 s on 8 vCPUs (AMD EPYC).", "rev-vdW-DF2 relaxation of a bulk metal in the DFT code (1 atoms): 7 s on 8 vCPUs (AMD EPYC).", "HSE06+D3(BJ) single point of a clean slab, with the search for lower states, in the DFT code (48 atoms): 43 s on one H200.", "HSE06+D3(BJ) states of a free atom in the DFT code (1 atoms): 198 s on 8 vCPUs (AMD EPYC).", "HSE06+D3(BJ) single point of a clean slab, for its band edges, in the DFT code (48 atoms): 14 s on one H200."]}